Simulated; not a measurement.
{"property": "nucleation of a metal on a surface: a small cluster, flat against heaped", "metal": "Al", "atoms": 2, "substrate": "α-cristobalite SiO₂(101) with 4.9 F per nm²", "series": ["Al clusters on α-cristobalite SiO₂(101) with 4.9 F per nm², by the number of atoms", "Clusters of 2 atoms on α-cristobalite SiO₂(101) with 4.9 F per nm², by the metal", "Clusters of 2 Al atoms, by the substrate"], "slab": "The slab was cut from the bulk crystal, with two sheets of tetrahedra. Its lowest layers are held at the bulk's places, and their cut bonds are capped with H. Its top was annealed with the learned potential PET-MAD-S 1.6, and r²SCAN+rVV10 then chose among several forms. Its cell has 104 atoms.", "method": "Plane-wave PAW DFT, with a dipole correction, a 2×2 k-mesh and 0.03 eV of Gaussian smearing, from which the energies are extrapolated to none. r²SCAN+rVV10 (cutoff 570 eV) chose the structures. PBEsol (510 eV) and rev-vdW-DF2 (510 eV) relaxed those again wherever they give a value, with no wider search. All are on r²SCAN+rVV10's lattice. HSE06+D3(BJ) (510 eV) gives single points on r²SCAN+rVV10's structures. In the DFT code each final energy had a search for lower electronic states with collinear spins, which doesn't try every magnetic order. There is no spin–orbit, zero-point or thermal term, and no vibrations were calculated. The free atom is in each method's lowest state, which needn't be the real atom's.", "search": "The learned potentials PET-MAD-S v1.6.0 and PET-OMat-S v1.0.0 (with D3) and a third one relaxed 350 random, grown and altered starts, and any that split or came within 4.3 Å of its periodic image was dropped. r²SCAN+rVV10 at 450 eV on a 1×1 k-mesh shifted off Γ began to relax 19 of their low structures, and went on with 11, of which 3 had the full settings. A potential also chose some of the relaxations' steps, but every structure here ends on DFT's own forces (at most 0.06 eV/Å, or 0.08 in the other relaxed methods).", "definitions": "A cluster is heaped if an atom sits on top of others, or stands over 1.2 Å above one and clearly further from the slab, so an upright one counts. Any other is called flat, and can be tilted, puckered or even three-dimensional. Either may be a saddle. One under which a bond of the slab has parted counts apart, as reacted. Reactions, alloying and defects weren't searched for. But for their difference, the energies are of the lower of flat and heaped, and a positive binding is a gain.", "known_errors": "This method missed our own marks against measurements. In r²SCAN+rVV10, dimers' binding on metals had a median error of 47% (0.09 eV; always guessing the measured median gives 34%), too strong in 6 of 14, with the right sign in 10 of 11 changes over 0.1 eV. Lone atoms' binding, nearly all on metals, had a median error of 26% (0.53 eV; always guessing the measured median gives 15%), too strong in 21 of 26, with the right sign in 48 of 62 changes over 0.1 eV. Whether the flat cluster of six is the lower gave the observed wetting in 50 of 59 pairs, and wrongly said 'wets' in 9 and 'does not wet' in 0, while guessing that metals alone are wetted gets 50. No nitride, silica or passivated face was among these. A search of twice the effort from another seed, on 25 random pairs of this sort, ended over 0.1 eV lower for 8 of 129 structures and as much higher for 1 (by at most 1.2 eV, or 11% of that one's binding against free atoms). It found 6 forms that the first hadn't, and missed 3. With a denser mesh (and a metal one layer thicker) or a wider sheet, the binding per atom of 12 clusters of four against free atoms moved by at most 0.09 eV (2%). Heaped less flat moved by at most 0.11 eV (10% of its mean size), but for one case whose new search missed the lowest heap, by 2.0 eV.", "doubts": ["Some of these results are doubtful; see the notes after them."], "energies_eV": {"binding per atom, against lone adatoms": {"r²SCAN+rVV10": 0.73, "PBEsol": 0.78, "rev-vdW-DF2": 0.66, "HSE06+D3(BJ)": 0.68}, "binding of the last atom, against a lone adatom": {"r²SCAN+rVV10": 1.45, "PBEsol": 1.56, "rev-vdW-DF2": 1.33, "HSE06+D3(BJ)": 1.36}, "energy per atom over the bulk metal": {"r²SCAN+rVV10": 2.77, "PBEsol": 2.87, "rev-vdW-DF2": 2.43}, "binding per atom, against free atoms": {"r²SCAN+rVV10": 0.97, "PBEsol": 0.94, "rev-vdW-DF2": 0.91, "HSE06+D3(BJ)": 1.04}}, "agreement_on_the_sign": {"binding per atom, against lone adatoms": "all 4 methods agree"}, "forms_not_found": {"heaped": "Of the heaped structures that r²SCAN+rVV10 followed, 8 became flat."}, "reacted_over_the_lowest_intact_in_r²SCAN+rVV10_eV": -1.49, "structures_in_r²SCAN+rVV10": {"surface_cell_ang": [[12.86, 0.0], [-2.05, 12.69]], "flat": {"shape": "a line", "raised_atoms": 0, "distances_between_neighbours_ang": [2.71], "each_atom's_nearest_in_the_slab_ang": ["F 3.20", "F 3.08"], "heights_over_the_clean_slab's_highest_atom_but_H_ang": [2.06, 1.5], "largest_move_of_a_slab_atom_but_H_ang": 0.03, "bader_charge_e": 0.11, "atoms'_Hirshfeld_moments_muB": [0.9, 0.9], "moment_of_the_cell_muB": 2.0, "highest_filled_and_lowest_empty_level_on_the_mesh_from_the_vacuum_eV": [-4.15, -3.36], "binding_within_the_cluster_lifted_off_and_frozen_eV": 1.63, "binding_of_that_frozen_cluster_to_the_slab_eV": 0.31, "distance_to_its_periodic_image_ang": 10.2, "atoms_from_its_middle_ang": ["Al -0.13 1.32 0.28", "Al 0.13 -1.32 -0.28"], "nearest_slab_atoms_ang": ["F 1.69 0.49 -2.23"]}, "reacted": {"shape": "a line", "distances_between_neighbours_ang": [2.65], "each_atom's_nearest_in_the_slab_ang": ["F 1.65", "Si 2.57"], "heights_over_the_clean_slab's_highest_atom_but_H_ang": [0.56, 1.29], "slab_bonds_parted": {"F–Si": 1}, "largest_move_of_a_slab_atom_but_H_ang": 4.14, "bader_charge_e": 1.73, "atoms'_Hirshfeld_moments_muB": [0.0, 0.0], "moment_of_the_cell_muB": 0.0, "highest_filled_and_lowest_empty_level_on_the_mesh_from_the_vacuum_eV": [-5.49, -3.74], "distance_to_its_periodic_image_ang": 11.0, "atoms_from_its_middle_ang": ["Al -0.60 -1.12 -0.36", "Al 0.60 1.12 0.36"], "nearest_slab_atoms_ang": ["F -1.70 -2.34 -0.16", "F 0.71 -2.73 -1.40", "Si 0.78 1.52 -2.17", "F -2.96 0.38 -1.37", "O -2.15 -1.48 -2.93", "O 2.11 2.51 -2.31"]}}, "states_in_HSE06+D3(BJ)": {"flat": {"moment_of_the_cell_muB": 2.0, "highest_filled_and_lowest_empty_level_on_the_mesh_from_the_vacuum_eV": [-4.24, -3.13]}, "clean slab": {"band_edges_from_the_vacuum_on_a_2x2_mesh_through_Gamma_eV": [-10.29, -2.06]}}, "lone_adatom": {"binding_against_the_free_atom_eV": {"r²SCAN+rVV10": 0.24, "PBEsol": 0.16, "rev-vdW-DF2": 0.25, "HSE06+D3(BJ)": 0.36}, "in_r²SCAN+rVV10": {"each_atom's_nearest_in_the_slab_ang": ["O 3.28"], "heights_over_the_clean_slab's_highest_atom_but_H_ang": [1.33], "largest_move_of_a_slab_atom_but_H_ang": 0.07, "bader_charge_e": 0.09, "atoms'_Hirshfeld_moments_muB": [0.9], "moment_of_the_cell_muB": 1.0, "highest_filled_and_lowest_empty_level_on_the_mesh_from_the_vacuum_eV": [-3.56, -2.72]}}, "free_atom's_unpaired_electrons": {"r²SCAN+rVV10": 1.0, "PBEsol": 1.0, "rev-vdW-DF2": 1.0, "HSE06+D3(BJ)": 1.0}, "bulk_metal_cohesive_energy_eV": {"r²SCAN+rVV10": 3.74, "PBEsol": 3.81, "rev-vdW-DF2": 3.35}, "clean_slab_in_r²SCAN+rVV10": {"band_edges_from_the_vacuum_on_a_2x2_mesh_through_Gamma_eV": [-9.39, -2.32]}, "notes_on_the_results": {"doubts": ["With 2 Al a reacted structure lies lower in r²SCAN+rVV10, so the intact ones that the energies use are only metastable."]}, "run_times": ["relaxations with a learned potential, and not DFT, 6 runs (105 to 106 atoms): 1 to 13 s each on one shared H100.", "search for a cluster's structures on the learned potential PET-MAD-S v1.6.0, 2 runs (105 to 106 atoms): 166 to 435 s each on 8 vCPUs (AMD EPYC, Intel Xeon).", "search for a cluster's structures on the learned potential PET-OMat-S v1.0.0, 2 runs (105 to 106 atoms): 229 to 451 s each on 8 vCPUs (AMD EPYC, Intel Xeon).", "r²SCAN+rVV10 points of a first look at a cluster, in the DFT code, 11 runs (105 to 106 atoms): 139 to 690 s each on 8 vCPUs (AMD EPYC, AMD EPYC 9755, Intel Xeon).", "r²SCAN+rVV10 points of a first look at a cluster (first steps chosen on PET-MAD-S v1.6.0, corrected to them), in the DFT code, 5 runs (105 to 106 atoms): 119 to 384 s each on 8 vCPUs (AMD EPYC, Intel Xeon).", "r²SCAN+rVV10 points of a first look at a cluster (first steps chosen on PET-OMat-S v1.0.0, corrected to them), in the DFT code, 11 runs (105 to 106 atoms): 114 to 287 s each on 8 vCPUs (AMD EPYC, Intel Xeon).", "r²SCAN+rVV10 points that relax a cluster, in the DFT code, 10 runs (105 to 106 atoms): 145 to 1,508 s each on 8 vCPUs (AMD EPYC, AMD EPYC 9755, Intel Xeon).", "r²SCAN+rVV10 points that relax a cluster (first steps chosen on PET-OMat-S v1.0.0, corrected to them), in the DFT code, 2 runs (106 atoms): 484 to 2,141 s each on 8 vCPUs (AMD EPYC, Intel Xeon).", "r²SCAN+rVV10 points that relax a cluster (first steps chosen on PET-MAD-S v1.6.0, corrected to them), in the DFT code, 3 runs (105 to 106 atoms): 883 to 1,064 s each on 8 vCPUs (AMD EPYC 9755, Intel Xeon).", "r²SCAN+rVV10 points that relax a cluster, with the search for lower states, in the DFT code, 4 runs (105 to 106 atoms): 267 to 861 s each on 16 vCPUs (AMD EPYC, Intel Xeon).", "PBEsol points that relax a cluster, with the search for lower states, in the DFT code, 2 runs (105 to 106 atoms): 174 to 272 s each on 16 vCPUs (AMD EPYC, Intel Xeon).", "rev-vdW-DF2 points that relax a cluster, with the search for lower states, in the DFT code, 2 runs (105 to 106 atoms): 180 to 327 s each on 16 vCPUs (AMD EPYC).", "HSE06+D3(BJ) single point of a cluster on its slab, with the search for lower states, in the DFT code, 2 runs (105 to 106 atoms): 1,233 to 3,356 s each on 32 vCPUs (Intel Xeon).", "r²SCAN+rVV10 single points of a cluster lifted off its slab, with the search for lower states, in the DFT code (2 atoms): 191 s on 8 vCPUs (AMD EPYC 9755).", "r²SCAN+rVV10 relaxation of a clean slab (104 atoms): 128 s on 16 vCPUs (AMD EPYC).", "test of whether clusters break a slab's bonds, on the learned potential PET-MAD-S v1.6.0 (108 atoms): 283 s on 4 vCPUs (AMD EPYC).", "test of whether clusters break a slab's bonds, on the learned potential PET-OMat-S v1.0.0 (108 atoms): 464 s on 4 vCPUs (AMD EPYC).", "drawing of a cluster's random starts, 14 runs (105 to 110 atoms): 1 to 5 s each on 4 vCPUs (AMD EPYC, Intel Xeon).", "r²SCAN+rVV10 points that relax a cluster, with the search for lower states (first steps chosen on PET-MAD-S v1.6.0, corrected to them), in the DFT code (105 atoms): 1,145 s on 16 vCPUs (Intel Xeon).", "PBEsol relaxation of a clean slab, 2 runs (104 atoms): 28 to 77 s each on 16 vCPUs (AMD EPYC).", "rev-vdW-DF2 relaxation of a clean slab, 2 runs (104 atoms): 52 to 108 s each on 16 vCPUs (AMD EPYC).", "r²SCAN+rVV10 single point of a clean slab, with the search for lower states, in the DFT code (104 atoms): 101 s on 16 vCPUs (AMD EPYC).", "r²SCAN+rVV10 states of a free atom in the DFT code (1 atoms): 332 s on 8 vCPUs (AMD EPYC).", "r²SCAN+rVV10 relaxation of a bulk metal in the DFT code (1 atoms): 8 s on 8 vCPUs (AMD EPYC).", "r²SCAN+rVV10 single point of a clean slab, for its band edges, in the DFT code (104 atoms): 9 s on one H200.", "PBEsol single point of a clean slab, with the search for lower states, in the DFT code (104 atoms): 59 s on 16 vCPUs (AMD EPYC).", "PBEsol states of a free atom in the DFT code (1 atoms): 78 s on 8 vCPUs (AMD EPYC).", "PBEsol relaxation of a bulk metal in the DFT code (1 atoms): 6 s on 8 vCPUs (AMD EPYC).", "rev-vdW-DF2 single point of a clean slab, with the search for lower states, in the DFT code (104 atoms): 75 s on 16 vCPUs (AMD EPYC).", "rev-vdW-DF2 states of a free atom in the DFT code (1 atoms): 164 s on 8 vCPUs (AMD EPYC).", "rev-vdW-DF2 relaxation of a bulk metal in the DFT code (1 atoms): 9 s on 8 vCPUs (AMD EPYC).", "HSE06+D3(BJ) single point of a clean slab, with the search for lower states, in the DFT code (104 atoms): 43 s on one H200.", "HSE06+D3(BJ) states of a free atom in the DFT code (1 atoms): 80 s on 8 vCPUs (AMD EPYC).", "HSE06+D3(BJ) single point of a clean slab, for its band edges, in the DFT code (104 atoms): 10 s on one H100."]}